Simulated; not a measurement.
{"film": "amorphous In–Ga–Zn oxide (In:Ga:Zn = 1:1:2)", "defect": "an oxygen vacancy", "series": "Oxygen vacancies in amorphous In–Ga–Zn oxide (In:Ga:Zn = 1:1:2), from site to site", "method": "Plane-wave PAW DFT in our DFT code, at the one k-point (¼, ¼, ¼) and at the film's own fixed lattice. r²SCAN found the structures, with the middle of a smooth cutoff at 330 eV in the searches and then at 540 eV. HSE06, DD-PBE0 and HISS are single points at those structures, at 510 eV. DD-PBE0 has 1/ε∞ = 0.28 of exact exchange, by the film's calculated ε∞, and HISS is a double range-separated hybrid. An even number of electrons was relaxed without spin, and then tested for a lower magnetic state in r²SCAN, but in the hybrids only at saddles with a narrow gap. \"HSE06, relaxed\" is no single point, but has each structure converged again in HSE06. At each charge DFT relaxed starting structures about the site, and for a full shell that stayed there a learned potential proposed more. The lowest form at the site was taken, which needn't be the lowest in the cell. Where hops were searched, it then settled, step by step, into any lower minimum that it reaches with its electrons kept, either over less than 0.2 eV or, if that minimum is no hop away, by a way no higher than its lowest hop. Values are for the settled form unless they say otherwise. A vacancy lies at that O site of the perfect film which is left over when all O are matched to those by the least movement, so it can move while trapped electrons stay on some of the same metals. An ionised one often settles at another site, and its main level then includes that move. Annealing, which wasn't done, would let an ionised one find lower sites and the glass close up further about it, and so raise its levels. A hop moves an O or H by over 1.5 Å to another site, or changes what an H is bonded to. It keeps any trapped electrons at every minimum and saddle on its way, and in r²SCAN has a barrier back of at least 0.15 eV. Its barrier is r²SCAN's highest saddle over the start, with no zero-point energy or correction for images. Where it has several, those within 0.1 eV of that one were tested too, and some lower ones, as where its prefactor is large. Its rate adds the waiting time over any of them that lengthens the wait by a quarter or more in some method. An untested one may still be the slowest. A rate is along that one way, and counts no time in any minimum but the start. A hop's end may fall further. A single hop may be undone, so these aren't the activation energies of diffusion. Climbing-image nudged elastic bands (NEBs) ran towards the likeliest neighbouring minima. A saddle was sought at each hump, and any that converged was relaxed down both sides, until saddles, or NEBs with no hump, joined the two ends, or a few rounds had run. The lowest hops found are given, with each sort of end in turn. Rates are from harmonic transition-state theory with quantum modes and no thermal expansion, times Skodje and Truhlar's tunnelling factor for a parabolic barrier. A prefactor is one saddle's rate divided by exp(−barrier/kT), so it includes the zero-point energy, which the barrier leaves out. Every method's rate has r²SCAN's prefactor, in which any other mode within 15 cm⁻¹ of zero counts as 15. The modes are the whole cell's, at the lower cutoff. Structures and charges are r²SCAN's. In, Ga and Zn count as bonded to O within 2.65, 2.35 and 2.5 Å, and to H within 2.45, 2.2 and 2.25. A bond to O is broken or made if it passes that by 0.15 Å on both sides. Coordinates are in Å from the O, the vacant site, the H or the middle of two H.", "film's_making": "The film is modelled by 8 cubic, periodic and stoichiometric cells of 162 atoms, with no surface and no hydrogen of their own. A learned potential cooled each from a melt, at 30 K/ps from 1,900 to 700 K, at no pressure. Most compositions were cooled more slowly, but those like this one then tend to crystallise. r²SCAN relaxed the cells to zero pressure, though a cube keeps a shear stress of about 1 GPa, and aged them: it put a vacancy (neutral, and +2) or a proton at each O, or a hydride beside each metal atom, relaxed, undid that and relaxed again, and kept any form that was over 0.04 eV lower with no O–O or metal–metal bond. A wider search can still find lower ones. A sputtered or ALD film isn't made so, and its structure may differ.", "known_errors": "At 34 sites r²SCAN's search was repeated with twice the effort and another seed. Of their 50 lowest barriers, 37 stayed within 0.05 eV. The rest moved by a median of 24%, and three several-fold, mostly as the defect began in another form. At the full cutoff and with opposite finite differences, 12 hops' r²SCAN prefactors moved by 0.08 of a decade (root mean square; 20%), but the harmonic approximation itself wasn't tested. Converged again in cells eight times as large, in r²SCAN at the lower cutoff, 61 barriers moved by 0.10 eV (root mean square; 12% of their mean), and most where the defect rearranges the film widely. Nine more had saddles whose filled level lay over r²SCAN's conduction edge or within 0.3 eV of it, and at least four of those ionised. Even with their electrons kept at the defect, the nine fell by 25% on average (17% in HSE06 at those structures), and two by over 75%. At the same structures, 31 r²SCAN barriers differed in VASP by 0.05 eV (root mean square; 6%). Against the RPA at the same structures, 36 barriers of defects with H were on average 12% lower in r²SCAN, and 7 to 8% in HSE06 and DD-PBE0, while HISS's scattered by 12%. For 24 of bare vacancies, the root mean square difference was 5% in HSE06 and DD-PBE0, 10% in r²SCAN and 14% in HISS. ", "lab_check": "We found no measured barrier or rate that is known to be this defect's, so these values are unchecked. Models of films' anneals and transistors' drift that were built on like calculations have missed their tests against measurements.", "cell": {"atoms": "In18 Ga18 Zn36 O90", "side_Å": 12.73, "film's_density_g/cm³": 5.67}, "site": "cell 8, site 79 (Ga2Zn), an O that was chosen at random, apart from its cell's others", "charges": [{"charge": "+2", "start": {"vacant_O_site_in_the_perfect_film": {"its_metals_(and_how_many_O_each_has)": "Ga at 1.86 Å (4 O), Ga at 1.88 Å (4 O), Zn at 1.99 Å (4 O)", "Bader_charge_e": -1.32, "electron's_potential_energy_over_the_mean_at_O_eV": -0.26}}, "search": "12 relaxations at neighbouring places, 32 NEBs and 38 saddles", "hops": [{"hop": "the vacancy moves", "saddles_on_the_way": 2, "film's_change": {"furthest_move": "O by 1.96 Å", "move_over_0.5_Å": "6 O, 3 Zn and 1 Ga", "bonds_broken": "1 In–O, 2 Ga–O and 4 Zn–O", "bonds_made": "1 Ga–O and 4 Zn–O"}, "saddle": {"its_unstable_mode_moves_most": "O", "moving_O's_metals": "Ga at 1.78 Å (4 O), Zn at 1.78 Å (3 O)", "atoms_within_3.5_Å_of_the_moving_O_xyz": "O 0.00 0.00 0.00; Ga 0.56 1.60 0.55; Zn -1.62 -0.59 -0.46; O 1.70 0.92 1.94; O 1.61 2.38 -0.77; Ga 0.83 -0.36 2.92; O -0.40 2.80 1.52; O -0.02 -3.25 -0.18; O -3.13 0.67 -0.71; O -2.57 -2.17 -0.66; Ga 1.44 1.93 -2.52; O 2.49 -2.45 -0.15", "imaginary_wavenumber_cm⁻¹": 82}, "end": {"metals_about_the_emptied_site": "Ga2Zn"}, "end_over_the_start_eV": {"r²SCAN": -0.62, "HSE06": -0.7, "DD-PBE0": -0.72, "HISS": -0.88, "HSE06, relaxed": -0.71}, "barrier_eV": {"r²SCAN": 0.55, "HSE06": 0.59, "DD-PBE0": 0.6, "HISS": 0.58, "HSE06, relaxed": 0.59}, "barrier's_range_across_methods": {"eV": 0.05, "percent_of_their_mean": 8}, "repeats": [{"method": "r²SCAN in VASP 6.6.1, with its usual PAW potentials (In_d, Ga_d, Zn, O and H), at 600 eV and at the same k-point and structures. Where a filled level lies within 0.5 eV of the conduction edge, the lower of a singlet and a triplet is taken. A charged cell's PBEsol start warns of BRMIX, as it begins from neutral atoms.", "barrier_eV": 0.6}], "zero-point_change_eV": -0.01, "rates": {"100 °C": {"prefactor_THz": 22.0, "log10_of_the_rate_per_second": {"r²SCAN": 5.9, "HSE06": 5.4, "DD-PBE0": 5.2, "HISS": 5.5, "HSE06, relaxed": 5.4}, "range_in_decades": 0.6}, "250 °C": {"prefactor_THz": 24.0, "log10_of_the_rate_per_second": {"r²SCAN": 8.0, "HSE06": 7.7, "DD-PBE0": 7.6, "HISS": 7.8, "HSE06, relaxed": 7.7}, "range_in_decades": 0.5}, "400 °C": {"prefactor_THz": 25.0, "log10_of_the_rate_per_second": {"r²SCAN": 9.2, "HSE06": 9.0, "DD-PBE0": 8.9, "HISS": 9.0, "HSE06, relaxed": 9.0}, "range_in_decades": 0.4}}}, {"hop": "the vacancy moves", "saddles_on_the_way": 1, "film's_change": {"furthest_move": "O by 2.22 Å", "move_over_0.5_Å": "4 O, 3 Ga, 2 Zn and 1 In", "bonds_broken": "1 In–O and 3 Ga–O", "bonds_made": "2 Ga–O and 2 Zn–O"}, "saddle": {"its_unstable_mode_moves_most": "O", "moving_O's_metals": "Ga at 1.87 Å (4 O), Zn at 1.90 Å (3 O), In at 2.27 Å (5 O)", "atoms_within_3.5_Å_of_the_moving_O_xyz": "O 0.00 0.00 0.00; Ga -0.45 1.81 0.16; Zn 0.68 -1.02 1.45; In -1.48 -0.36 -1.68; O -1.07 1.70 -1.61; O -1.02 1.87 1.94; O -0.25 -2.64 1.36; O -2.87 -1.39 -0.51; O 1.92 -0.30 2.67; Zn -2.05 -2.44 0.95; O -0.57 -2.08 -2.60; O 0.63 3.33 0.00; O 2.22 1.64 -2.12", "imaginary_wavenumber_cm⁻¹": 22}, "end": {"metals_about_the_emptied_site": "Ga2Zn"}, "end_over_the_start_eV": {"r²SCAN": -0.67, "HSE06": -0.83, "DD-PBE0": -0.84, "HISS": -0.92, "HSE06, relaxed": -0.82}, "barrier_eV": {"r²SCAN": 0.9, "HSE06": 0.86, "DD-PBE0": 0.86, "HISS": 0.83, "HSE06, relaxed": 0.87}, "barrier's_range_across_methods": {"eV": 0.07, "percent_of_their_mean": 8}, "zero-point_change_eV": 0.01, "rates": {"100 °C": {"prefactor_THz": 12.0, "log10_of_the_rate_per_second": {"r²SCAN": 0.9, "HSE06": 1.5, "DD-PBE0": 1.5, "HISS": 1.8, "HSE06, relaxed": 1.3}, "range_in_decades": 0.9}, "250 °C": {"prefactor_THz": 14.0, "log10_of_the_rate_per_second": {"r²SCAN": 4.5, "HSE06": 4.9, "DD-PBE0": 4.9, "HISS": 5.1, "HSE06, relaxed": 4.8}, "range_in_decades": 0.7}, "400 °C": {"prefactor_THz": 15.0, "log10_of_the_rate_per_second": {"r²SCAN": 6.4, "HSE06": 6.7, "DD-PBE0": 6.7, "HISS": 6.9, "HSE06, relaxed": 6.7}, "range_in_decades": 0.5}}}, {"hop": "the vacancy moves", "saddles_on_the_way": 3, "film's_change": {"furthest_move": "O by 2.13 Å", "move_over_0.5_Å": "4 O, 2 Zn and 1 Ga", "bonds_broken": "1 In–O, 1 Ga–O and 4 Zn–O", "bonds_made": "5 Zn–O"}, "saddle": {"its_unstable_mode_moves_most": "O", "moving_O's_metals": "Ga at 1.73 Å (3 O), Ga at 1.77 Å (4 O)", "atoms_within_3.5_Å_of_the_moving_O_xyz": "O 0.00 0.00 0.00; Ga 0.16 0.40 -1.68; Ga -0.42 0.66 1.59; O 1.56 -0.49 -2.34; O 0.87 0.03 2.75; O -1.63 -0.62 2.44; Zn 2.52 -0.12 1.80; Zn -2.64 -1.43 1.07; O -0.86 1.25 -2.81; O -1.26 2.13 2.11; Zn 2.35 -2.08 -0.98; Zn 2.65 2.15 -0.30; O 3.28 -0.97 0.29", "imaginary_wavenumber_cm⁻¹": 106}, "end": {"metals_about_the_emptied_site": "Ga2Zn"}, "end_over_the_start_eV": {"r²SCAN": 0.76, "HSE06": 0.73, "DD-PBE0": 0.73, "HISS": 0.7, "HSE06, relaxed": 0.71}, "barrier_eV": {"r²SCAN": 1.06, "HSE06": 1.02, "DD-PBE0": 1.01, "HISS": 0.94, "HSE06, relaxed": 1.01}, "barrier's_range_across_methods": {"eV": 0.12, "percent_of_their_mean": 12}, "zero-point_change_eV": 0.01, "rates": {"100 °C": {"prefactor_THz": 24.0, "log10_of_the_rate_per_second": {"r²SCAN": -1.0, "HSE06": -0.4, "DD-PBE0": -0.3, "HISS": 0.7, "HSE06, relaxed": -0.3}, "range_in_decades": 1.6}, "250 °C": {"prefactor_THz": 30.0, "log10_of_the_rate_per_second": {"r²SCAN": 3.3, "HSE06": 3.6, "DD-PBE0": 3.7, "HISS": 4.4, "HSE06, relaxed": 3.7}, "range_in_decades": 1.1}, "400 °C": {"prefactor_THz": 34.0, "log10_of_the_rate_per_second": {"r²SCAN": 5.6, "HSE06": 5.9, "DD-PBE0": 6.0, "HISS": 6.5, "HSE06, relaxed": 6.0}, "range_in_decades": 0.9}}}]}, {"charge": "0", "start": {"vacant_O_site_in_the_perfect_film": {"its_metals_(and_how_many_O_each_has)": "Ga at 1.86 Å (4 O), Ga at 1.88 Å (4 O), Zn at 1.99 Å (4 O)", "Bader_charge_e": -1.32, "electron's_potential_energy_over_the_mean_at_O_eV": -0.26}, "trapped_electrons": {"of_the_highest_filled_level": "Ga with 3 O has 23% (and gains 0.77 e), Zn with 3 O has 17% (and gains 0.35 e)", "closest_of_those_metals": "Ga–Zn at 2.47 Å, against 3.30 in the perfect film"}}, "search": "13 relaxations at neighbouring places, 23 NEBs and 30 saddles", "ionising": "It can give electrons to the conduction band. In r²SCAN the lowest such way found has its top 0.56 eV over the start. That is only an upper bound, and has no rate, since the band lies well over its true edge at this k-point. That way is lower than any hop that was found at this charge, so in r²SCAN it would probably ionise first.", "hops": [{"hop": "the vacancy moves", "saddles_on_the_way": 4, "at_the_highest": "a rearrangement on the way", "film's_change": {"furthest_move": "O by 3.65 Å", "move_over_0.5_Å": "3 O and 2 Zn", "bonds_broken": "1 In–O, 2 Ga–O and 1 Zn–O", "bonds_made": "3 Ga–O and 2 Zn–O"}, "saddle": {"its_unstable_mode_moves_most": "O", "moving_O's_metals": "Zn at 1.94 Å (4 O), In at 2.01 Å (4 O)", "atoms_within_3.5_Å_of_the_moving_O_xyz": "O 0.00 0.00 0.00; Zn -0.27 0.49 -1.85; In -1.50 -1.16 0.65; Ga 1.50 -2.27 0.28; O -0.27 -2.84 0.05; O 1.49 0.99 -2.40; Zn 2.84 0.35 -1.24; O 2.89 1.14 0.54; O -2.86 -1.03 -0.95; O -0.42 -0.22 3.18; O 2.85 -1.59 -0.83; In 1.82 2.84 0.69; Ga -0.61 1.64 2.98", "imaginary_wavenumber_cm⁻¹": 96}, "end": {"trapped_electrons": {"of_the_highest_filled_level": "In with 3 O has 31% (and gains 0.80 e), Ga with 4 O has 4% (and gains 0.12 e)", "closest_of_those_metals": "In–Ga at 3.25 Å, against 3.23 in the perfect film"}, "metals_about_the_emptied_site": "InGaZn"}, "end_over_the_start_eV": {"r²SCAN": -0.61, "HSE06": -0.62, "DD-PBE0": -0.59, "HISS": -0.5, "HSE06, relaxed": -0.62}, "barrier_eV": {"r²SCAN": 1.58, "HSE06": 1.68, "DD-PBE0": 1.75, "HISS": 2.06, "HSE06, relaxed": 1.68}, "barrier's_range_across_methods": {"eV": 0.48, "percent_of_their_mean": 27}, "repeats": [{"method": "r²SCAN in VASP 6.6.1, with its usual PAW potentials (In_d, Ga_d, Zn, O and H), at 600 eV and at the same k-point and structures. Where a filled level lies within 0.5 eV of the conduction edge, the lower of a singlet and a triplet is taken. A charged cell's PBEsol start warns of BRMIX, as it begins from neutral atoms.", "barrier_eV": 1.46}], "zero-point_change_eV": -0.11, "rates": {"100 °C": {"prefactor_THz": 1900.0, "log10_of_the_rate_per_second": {"r²SCAN": -6.1, "HSE06": -7.4, "DD-PBE0": -8.4, "HISS": -12.5, "HSE06, relaxed": -7.4}, "range_in_decades": 6.5}, "250 °C": {"prefactor_THz": 1200.0, "log10_of_the_rate_per_second": {"r²SCAN": -0.1, "HSE06": -1.1, "DD-PBE0": -1.8, "HISS": -4.8, "HSE06, relaxed": -1.1}, "range_in_decades": 4.6}, "400 °C": {"prefactor_THz": 970.0, "log10_of_the_rate_per_second": {"r²SCAN": 3.2, "HSE06": 2.4, "DD-PBE0": 1.9, "HISS": -0.4, "HSE06, relaxed": 2.4}, "range_in_decades": 3.6}}, "notes": ["At the end, in r²SCAN, the highest filled level lies over the conduction edge or within 0.3 eV of it, so in a larger cell the band may take its electrons."]}]}], "note_on_the_runs": "A run of rough relaxations has up to four, with the time of all and the steps of the longest.", "run_times": ["rough r²SCAN relaxations of a search, in our DFT code, 7 runs (161 atoms): 66 to 428 s each on 8 vCPUs (AMD EPYC).", "rough r²SCAN bands, with their saddles and descents, in our DFT code, 55 runs (161 atoms): 120 to 1,959 s each on 8 vCPUs (AMD EPYC, Intel Xeon).", "r²SCAN saddle search and single point, in our DFT code, 5 runs (161 atoms): 263 to 419 s each on 8 vCPUs (AMD EPYC).", "single points in HSE06, DD-PBE0, HISS, with the search for lower states, in our DFT code, 8 runs (161 atoms): 36 to 67 s each on one H200.", "HSE06 saddle search and single point, in our DFT code, 4 runs (161 atoms): 26 to 35 s each on one H200.", "r²SCAN relaxation and single point, in our DFT code, 4 runs (161 atoms): 190 to 220 s each on 8 vCPUs (AMD EPYC).", "HSE06 relaxation and single point, in our DFT code, 4 runs (161 atoms): 21 to 26 s each on one H200.", "the whole cell's rough r²SCAN force constants, by finite differences, in our DFT code, 6 runs (161 atoms): 143 to 171 s each on one H200."]}